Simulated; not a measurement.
{"subject": "Segregation of B to the Σ3 (111)[1-10] symmetric tilt boundary of Cu (fcc)", "series": ["Guests at the Σ3 (111)[1-10] symmetric tilt boundary of Cu (fcc), in which the guest changes", "B at the grain boundaries of Cu (fcc), in which the boundary changes", "B at the Σ3 (111)[1-10] symmetric tilt boundary of fcc metals, in which the host changes"], "method": "Plane-wave PAW r²SCAN, at a cutoff of 450 eV, with no spin–orbit coupling, zero-point energy or entropy. The periodic cell has 144 sites and one guest for every 0.66 nm² of the boundary, 8.8 Å from its images. Its size is fixed, and its second boundary, whose atoms are held, is 12.4 Å away. The learned potential PET-MAD proposed forms at the boundary from 33 starts. r²SCAN relaxed 4 of those forms, mostly the likeliest to be lowest. The perfect crystal, in a cell of 108 sites, was searched likewise. The starts had the guest both on sites and in holes, and an atom that it replaces goes to the perfect crystal. A guest beside a vacancy wasn't tried, and a large one may lie lower there. Relaxations ran to 0.015 eV/Å, looser than the program's default, on 6 k-points with a Gaussian smearing of 0.25 eV. Each energy is a single point on 35 k-points, at a smearing of 0.15 eV, with a search for lower electronic states, extrapolated to no smearing. In those the program solves a few k-points and interpolates to the rest, which isn't its default, and the search's trials take a coarser mesh. The other cells' meshes are about as dense. The other methods are such single points on r²SCAN's lowest structures, scaled to their own volume of Cu: PBEsol (360 eV, lengths × 0.9964) and RPBE (360 eV, lengths × 1.0269). Neighbours are an element's atoms up to 1.25 times as far as its nearest. A segregation energy is a form's energy less that of the guest's lowest form in the perfect crystal, so a negative one means that the boundary binds it. Whether the guest would dissolve or precipitate isn't tested.", "known_errors": "In our tests on 14 cases in metals, twice the area moved the lowest segregation energy by 0.04 eV on average (6% of the mean size, and at most 0.20 eV), and the change in the work of separation by 0.05 eV on average (5% of the mean size, and at most 0.39 eV). Harder searches on other potentials found a form over 0.05 eV lower, in the bulk or at the boundary, in none of 40 random cases, and on the faces in 1 of 40.", "lab_check": "This sort missed its lab check, of segregation energies in metals. Differences between guests' enthalpies in one metal were off by 0.43 eV, or 139% of their measured size. The median of three of our higher-energy boundaries stood for a polycrystal. Ours is the lowest site's energy at 0 K, while a measurement is made hot, and averages over many sites.", "clean_boundary": {"method": "r²SCAN", "crystal": "fcc", "sigma": 3, "disorientation_deg": 60.0, "energy_J_m2": 0.024, "excess_volume_A": -0.0, "work_of_separation_J_m2": 3.15, "roomiest_hole_radius_A": 1.79, "roomiest_hole_radius_in_the_bulk_A": 1.79, "repeat_in_coincidence_cells": 1, "found_by": "A search of 3,379 trials on interatomic potentials, ranked by the learned PET-MAD, varied the grains' slide, the boundary's number of atoms and its repeat, at the crystal's composition. r²SCAN relaxed the lowest candidates, and this is the lowest of those that ended soundly, or the simplest that ties with it."}, "in_the_perfect_crystal": [{"form": "interstitial", "r²SCAN": {"nearest_site_of_the_clean_cell_A": 1.79, "guest_to_neighbours_A": {"Cu": [1.94, 1.94, 1.94, 1.94, 1.94, 1.94]}, "guest_Voronoi_volume_A3": 7.3, "largest_move_of_the_host_A": 0.15, "guest_Bader_charge_e": -0.25}}, {"form": "in place of Cu", "r²SCAN": {"site_without_the_guest": {"neighbours": "12 Cu at a mean 2.53 Å", "Voronoi_volume_A3": 11.4}, "guest_to_neighbours_A": {"Cu": [2.45, 2.45, 2.45, 2.46, 2.46, 2.46, 2.47, 2.47, 2.47, 2.47, 2.47, 2.48]}, "guest_Voronoi_volume_A3": 10.6, "largest_move_of_the_host_A": 0.07, "guest_Bader_charge_e": -0.37, "above_the_lowest_eV": 0.14}}], "at_the_boundary": [{"form": "interstitial, 1.0 Å from the plane", "such_places_per_nm2": 36.13, "r²SCAN": {"nearest_site_of_the_clean_cell_A": 1.76, "guest_to_neighbours_A": {"Cu": [1.94, 1.94, 1.94, 1.94, 1.94, 1.94]}, "guest_Voronoi_volume_A3": 7.3, "largest_move_of_the_host_A": 0.18, "guest_Bader_charge_e": -0.25, "segregation_energy_eV": 0.01}}, {"form": "interstitial, 3.1 Å from the plane", "such_places_per_nm2": 36.13, "r²SCAN": {"nearest_site_of_the_clean_cell_A": 1.76, "guest_to_neighbours_A": {"Cu": [1.94, 1.94, 1.94, 1.94, 1.94, 1.94]}, "guest_Voronoi_volume_A3": 7.3, "largest_move_of_the_host_A": 0.18, "guest_Bader_charge_e": -0.24}}, {"form": "in place of Cu, on the plane", "such_places_per_nm2": 18.06, "r²SCAN": {"site_without_the_guest": {"neighbours": "12 Cu at a mean 2.53 Å", "Voronoi_volume_A3": 11.4}, "guest_to_neighbours_A": {"Cu": [2.43, 2.44, 2.45, 2.45, 2.46, 2.46, 2.46, 2.47, 2.47, 2.47, 2.48, 2.49]}, "guest_Voronoi_volume_A3": 10.6, "largest_move_of_the_host_A": 0.09, "guest_Bader_charge_e": -0.37}}, {"form": "in place of Cu, 2.1 Å from the plane", "such_places_per_nm2": 36.13, "r²SCAN": {"site_without_the_guest": {"neighbours": "12 Cu at a mean 2.53 Å", "Voronoi_volume_A3": 11.4}, "guest_to_neighbours_A": {"Cu": [2.44, 2.44, 2.45, 2.46, 2.46, 2.46, 2.47, 2.47, 2.48, 2.48, 2.48, 2.49]}, "guest_Voronoi_volume_A3": 10.6, "largest_move_of_the_host_A": 0.1, "guest_Bader_charge_e": -0.37}}], "lowest_form": {"segregation_energy_eV": {"r²SCAN": 0.01, "PBEsol": 0.0, "RPBE": 0.01}, "agreement": "In r²SCAN, PBEsol and RPBE the value is within 0.05 eV of zero."}, "cohesion": {"method": "The cell is parted at the weakest cut that was found for the clean boundary (others may be as weak) by 13 Å of vacuum, with a dipole correction, and relaxed. The change in the work of separation is the guest's energy on the faces less that in its lowest form at the boundary (Rice and Wang's measure), so a positive one strengthens it and a negative one embrittles it. This is ideal brittle parting, with no plasticity, and it matters only as far as the guest gathers there. r²SCAN relaxed 3 of the potential's forms on the faces.", "lab_check": "This sort passed its lab check, of the sign of a guest's effect on cohesion in metals. Most of those measurements are loose, and the size of the change is unchecked.", "with_the_guest_in_its_lowest_form_on_or_just_under_either_face": {"form": "added, 0.5 Å beneath the outermost plane of a face", "r²SCAN": {"guest_to_neighbours_A": {"Cu": [1.9, 2.03, 2.04, 2.07, 2.08]}, "guest_Voronoi_volume_A3": 8.7, "largest_move_of_the_host_A": 1.13, "guest_Bader_charge_e": -0.24, "change_in_work_function_eV": -0.19, "segregation_energy_eV": -0.36}, "change_in_work_of_separation_eV_per_guest": {"r²SCAN": -0.37, "PBEsol": -0.36, "RPBE": -0.23}, "at_this_coverage": {"r²SCAN": {"J_m2": -0.09, "percent_of_the_clean_work": -2.8}}, "agreement": "The methods agree on the sign. In r²SCAN, PBEsol and RPBE it lowers the work of separation of the boundary. They span 0.14 eV, or 38% of the largest."}, "with_the_guest_left_where_that_cut_finds_it": {"form": "added, 0.5 Å beneath the outermost plane of a face", "r²SCAN": {"guest_to_neighbours_A": {"Cu": [1.9, 2.03, 2.04, 2.07, 2.08]}, "guest_Voronoi_volume_A3": 8.7, "largest_move_of_the_host_A": 1.12, "guest_Bader_charge_e": -0.24, "change_in_work_function_eV": -0.19, "segregation_energy_eV": -0.36}, "change_in_work_of_separation_eV_per_guest": {"r²SCAN": -0.37, "PBEsol": -0.36, "RPBE": -0.23}, "at_this_coverage": {"r²SCAN": {"J_m2": -0.09, "percent_of_the_clean_work": -2.8}}, "agreement": "The methods agree on the sign. In r²SCAN, PBEsol and RPBE it lowers the work of this parting, which isn't the easiest. They span 0.14 eV, or 38% of the largest."}}, "structure": {"about": "The lowest form at the boundary, relaxed in r²SCAN, in Å, from the guest outwards. The boundary is normal to z.", "cell": [[7.585, -4.379, 0.0], [7.585, 4.379, 0.0], [0.0, 0.0, 24.772]], "atoms": "B 0.00 0.00 0.00; Cu 0.01 1.57 -1.13; Cu -1.36 -0.79 -1.13; Cu 1.36 -0.79 -1.13; Cu -1.35 0.78 1.16; Cu 0.00 -1.56 1.16; Cu 1.35 0.78 1.16; Cu -2.52 1.46 -1.03; Cu 0.00 -2.92 -1.03; Cu 2.53 1.46 -1.03; Cu 2.53 -1.46 1.04; Cu -2.53 -1.46 1.04; Cu 0.00 2.92 1.05; Cu 0.01 0.00 -3.13; Cu 0.01 1.46 3.17; Cu -1.26 -0.74 3.17; Cu 1.27 -0.73 3.17; Cu -3.82 -0.74 -1.04; Cu 3.82 0.74 1.05; Cu -3.82 0.74 1.05; Cu 3.82 -0.74 -1.04; Cu -1.28 2.20 -3.14; Cu -2.54 0.01 -3.14; Cu -1.26 -2.22 -3.14; Cu 1.29 2.20 -3.14; Cu 1.27 -2.22 -3.13; Cu 2.56 0.01 -3.13; Cu -2.56 1.48 3.16; Cu 0.00 -2.96 3.16; Cu 2.57 1.48 3.16; Cu -3.77 -0.72 3.12; Cu -1.27 3.63 3.12; Cu -2.51 -2.92 3.12; Cu 1.28 3.63 3.12; Cu 2.51 -2.92 3.12; Cu 3.78 -0.72 3.12; Cu 0.01 -0.01 5.22; Cu -5.03 1.44 -1.04; Cu 5.03 -1.44 1.05; Cu -5.04 -1.44 1.05; Cu 5.04 1.44 -1.04; Cu -3.77 -2.19 -3.10; Cu 0.01 4.36 -3.10; Cu 3.79 -2.19 -3.10; Cu -1.25 0.72 -5.18; Cu 0.01 -1.47 -5.18; Cu 1.28 0.72 -5.18; Cu -1.26 2.18 5.20; Cu -2.52 0.00 5.20; Cu -1.25 -2.20 5.20; Cu 1.28 2.18 5.20; Cu 2.54 0.00 5.20; Cu 1.27 -2.20 5.20; Cu -5.05 -0.01 -3.11; Cu -2.51 -1.46 -5.18; Cu 0.01 2.91 -5.18; Cu 5.07 0.00 -3.11; Cu 2.54 -1.46 -5.18; Cu -6.31 -0.70 -1.04; Cu 6.32 -0.71 -1.04; Cu 6.32 0.70 1.05; Cu -6.32 0.71 1.05; Cu -2.53 2.92 -5.18; Cu -3.79 0.73 -5.18; Cu 3.81 0.73 -5.18; Cu -3.77 -2.19 5.20; Cu 0.01 4.36 5.20; Cu 3.79 -2.19 5.20; Cu -5.05 0.00 5.18; Cu 5.07 -0.01 5.18; Cu -5.03 -1.46 -5.18; Cu -1.25 -0.74 -7.24; Cu 0.02 1.45 -7.24; Cu 1.28 -0.74 -7.24; Cu -1.25 0.72 7.26; Cu 0.01 -1.47 7.26; Cu 1.28 0.72 7.26; Cu -2.51 1.45 -7.23; Cu 0.02 -2.93 -7.23; Cu 2.55 1.45 -7.23; Cu -2.51 -1.47 7.26; Cu 0.01 2.91 7.26; Cu 2.54 -1.47 7.26; Cu -3.77 -0.74 -7.23; Cu -1.25 3.64 -7.23; Cu -6.31 0.71 -5.18; Cu -2.51 -2.93 -7.23; Cu 1.28 3.64 -7.23; Cu 3.81 -0.74 -7.23; Cu -2.52 2.91 7.25; Cu -3.78 0.72 7.25; Cu 6.34 0.71 -5.18; Cu 3.81 0.72 7.25; Cu -5.04 1.45 -7.23; Cu -5.04 -1.46 7.25; Cu 0.02 -0.01 -9.29; Cu -1.25 -0.74 9.31; Cu 0.02 1.45 9.31; Cu 1.28 -0.74 9.31; Cu -2.51 -0.01 -9.29; Cu -1.24 2.18 -9.29; Cu -1.24 -2.20 -9.29; Cu 1.29 2.18 -9.29; Cu 1.29 -2.20 -9.29; Cu 2.55 -0.01 -9.29; Cu -6.31 0.72 7.25; Cu 6.33 0.72 7.25; Cu -2.51 1.45 9.31; Cu 0.02 -2.93 9.31; Cu 2.55 1.45 9.31; Cu -3.78 -0.74 9.31; Cu -1.25 3.64 9.31; Cu 3.81 -0.74 9.31; Cu -3.77 2.18 -9.29; Cu -3.77 -2.20 -9.29; Cu 0.02 4.36 -9.29; Cu -5.03 -0.01 -9.29; Cu 5.08 -0.01 -9.29; Cu -5.04 1.45 9.31; Cu 5.07 1.45 9.31; Cu -6.30 -0.74 9.31; Cu 0.02 -0.01 11.37; Cu -1.24 0.71 -11.35; Cu 1.29 0.71 -11.35; Cu 0.03 -1.48 -11.35; Cu -2.51 -0.01 11.36; Cu -1.24 2.18 11.36; Cu -1.24 -2.20 11.36; Cu 1.29 2.18 11.36; Cu 1.29 -2.20 11.36; Cu 2.55 -0.01 11.36; Cu -2.50 -1.48 -11.35; Cu 0.03 2.90 -11.35; Cu 2.56 -1.48 -11.35; Cu -3.76 0.71 -11.35; Cu -2.50 2.90 -11.35; Cu -1.24 -3.67 -11.35; Cu 3.82 0.71 -11.35; Cu -3.77 2.18 11.37; Cu -3.77 -2.20 11.37; Cu 0.02 4.37 11.37; Cu -5.03 -0.01 11.36; Cu 5.08 -0.01 11.36; Cu -5.03 -1.48 -11.35; Cu -6.29 0.71 -11.35"}, "run_times": ["relaxations with the learned potential PET-MAD, which propose the guest's sites, 3 runs (108 to 144 atoms): 183 to 280 s each on 16 vCPUs (AMD EPYC).", "r²SCAN relaxation, 11 runs (108 to 145 atoms): 95 to 705 s each on 8 vCPUs (AMD EPYC).", "r²SCAN single point, with a search for lower electronic states, in the DFT code, 3 runs (108 to 144 atoms): 354 to 921 s each on 16 vCPUs (AMD EPYC).", "r²SCAN single point, with a search for lower electronic states, in the DFT code, 7 runs (109 to 145 atoms): 45 to 78 s each on one H200.", "r²SCAN single point, with a search for lower electronic states, in the DFT code, 2 runs (108 to 144 atoms): 37 to 68 s each on one H100.", "PBEsol stresses of the perfect crystal, for its lattice, in the DFT code (1 atoms): 4 s on 16 vCPUs (AMD EPYC).", "PBEsol single point, with a search for lower electronic states, in the DFT code, 2 runs (108 to 109 atoms): 319 to 553 s each on 8 vCPUs (AMD EPYC).", "RPBE stresses of the perfect crystal, for its lattice, in the DFT code (1 atoms): 5 s on 16 vCPUs (AMD EPYC).", "RPBE single point, with a search for lower electronic states, in the DFT code, 2 runs (108 to 109 atoms): 466 to 573 s each on 8 vCPUs (AMD EPYC).", "PBEsol single point, with a search for lower electronic states, in the DFT code, 4 runs (144 to 145 atoms): 23 to 37 s each on one H200.", "PBEsol single point, with a search for lower electronic states, in the DFT code (144 atoms): 351 s on 16 vCPUs (AMD EPYC).", "RPBE single point, with a search for lower electronic states, in the DFT code, 3 runs (144 to 145 atoms): 29 to 42 s each on one H200.", "RPBE single point, with a search for lower electronic states, in the DFT code (144 atoms): 362 s on 16 vCPUs (AMD EPYC).", "r²SCAN relaxation (144 atoms): 144 s on 16 vCPUs (AMD EPYC).", "r²SCAN relaxation, 4 runs (144 to 145 atoms): 14 to 22 s each on one H200.", "r²SCAN relaxation (145 atoms): 25 s on one H100.", "RPBE single point, with a search for lower electronic states, in the DFT code (145 atoms): 30 s on one H100."]}